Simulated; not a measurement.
{"formula": "K6SrO4", "space_group": "P6_3mc", "property": "band gap", "method": {"name": "HSE06, without phonons or spin–orbit coupling, but for the values that name the coupling", "program": "dft", "known_error": "In our tests on 150 semiconductors to which it gave 1 to 4 eV, HSE06 missed the measured gap by 0.3 eV on average, and was up to about 1 eV too narrow in ionic ones."}, "structure": {"cell": {"a": 8.909, "c": 6.697}, "sites": [["K", "6c", 0.138, 0.862, 0], ["K", "6c", 0.4626, 0.5374, 0.3219], ["Sr", "2b", "1/3", "2/3", 0.7222], ["O", "2b", "1/3", "2/3", 0.0727], ["O", "6c", 0.1876, 0.8124, 0.604]], "relaxed_in": "r²SCAN", "starting_structure": "a guess, made by putting other elements into another crystal's structure, and relaxing or resizing it with learned potentials"}, "values": {"band_gap_eV": 3.35, "gap_type": "direct", "valence_top_at": "Γ", "conduction_bottom_at": "Γ", "least_direct_gap_eV": 3.35, "band_gap_with_spin_orbit_eV": 3.34}, "ground_state": {"method": "r²SCAN", "program": "dft", "energy_above_hull_meV_per_atom": 30, "band_gap_eV": 2.49, "magnetic_order": "none"}, "notes_on_the_results": {"notes": ["The gap with spin–orbit coupling is HSE06's, less the 0.01 eV that the coupling takes from the gap in r²SCAN on this structure."]}, "run_times": {"this_property": ["HSE06 single point with band energies (22 atoms, 36 k-points, bands at 2 k-points): 53 s on 16 vCPUs (Intel Xeon).", "r²SCAN+SOC single point with band energies (22 atoms, 36 k-points, with a search for the band edges over many further k-points): 90 s on 16 vCPUs (Intel Xeon).", "Together these used 38 vCPU-minutes.", "Of these, the runs added for a study of the band edges with spin–orbit coupling (methods run: r²SCAN+SOC) used 24 vCPU-minutes.", "A calculation may also rest on runs that weren't added for it."]}}